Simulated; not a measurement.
{"formula": "P2Se7", "space_group": "P-1", "property": "band gap", "method": {"name": "HSE06, without phonons or spin–orbit coupling, but for the values that name the coupling", "program": "dft", "known_error": "In our tests on 150 semiconductors to which it gave 1 to 4 eV, HSE06 missed the measured gap by 0.3 eV on average, and was up to about 1 eV too narrow in ionic ones."}, "notes": ["HSE06's band edges were sought on its k-mesh, at points where the ground state's bands lie at or near their edges, and where its own levels pointed to a narrower gap. So a place that symmetry doesn't fix is usually taken from those bands, and is only rough.", "Coordinates of k are in the reciprocal axes of the conventional cell."], "values": {"band_gap_eV": 1.72, "gap_type": "indirect", "valence_top_at": "near k = (0.05, −0.03, 0.23)", "conduction_bottom_at": "zone-boundary point k = (0.5, 0, −0.5)", "least_direct_gap_eV": 1.85, "least_direct_gap_at": "near k = (0.4, 0.03, −0.36)", "band_gap_with_spin_orbit_eV": 1.69}, "structure": {"cell": {"a": 6.372, "b": 6.687, "c": 11.609, "alpha": 83.8, "beta": 92.15, "gamma": 85.25}, "sites": [["P", "2i", 0.0542, 0.177, 0.0683], ["P", "2i", 0.3693, 0.2041, 0.5078], ["Se", "2i", 0.1386, 0.7534, 0.7796], ["Se", "2i", 0.1605, 0.8369, 0.0933], ["Se", "2i", 0.2439, 0.2694, 0.6802], ["Se", "2i", 0.2646, 0.4512, 0.386], ["Se", "2i", 0.2746, 0.8939, 0.4672], ["Se", "2i", 0.2934, 0.3773, 0.0524], ["Se", "2i", 0.3942, 0.9811, 0.7973]], "relaxed_in": "r²SCAN+rVV10", "starting_structure": "a guess, made by putting other elements into another crystal's structure, and relaxing or resizing it with learned potentials"}, "ground_state": {"method": "r²SCAN+rVV10", "program": "dft", "energy_above_hull_meV_per_atom": 0, "band_gap_eV": 1.22, "magnetic_order": "none"}, "notes_on_the_results": {"notes": ["The gap with spin–orbit coupling is HSE06's, less the 0.03 eV that the coupling takes from the gap in r²SCAN on this structure."]}, "run_times": {"this_property": ["HSE06 single point with band energies (18 atoms, 32 k-points, bands at 6 k-points): 37 s on 32 vCPUs (AMD EPYC).", "r²SCAN single point (18 atoms, 24 k-points): 17 s on 4 vCPUs (AMD EPYC).", "r²SCAN single point (18 atoms, 90 k-points): 16 s on 16 vCPUs (AMD EPYC).", "r²SCAN single point with band energies, 4 runs (18 atoms, 24 k-points): from 12 s (bands at 30 k-points) to 29 s (bands at 105 k-points) on 16 vCPUs (AMD EPYC), summing to 67 s.", "r²SCAN+SOC single point with band energies (18 atoms, 24 k-points, with a search for the band edges over many further k-points): 27 s on 16 vCPUs (AMD EPYC).", "Together these used 50 vCPU-minutes.", "Of these, the runs added for a study of the band edges with spin–orbit coupling (methods run: r²SCAN, r²SCAN+SOC) used 30 vCPU-minutes.", "A calculation may also rest on runs that weren't added for it."]}}